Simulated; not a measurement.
{"series": "Reactions of Ta((CH3)3CN)(N(CH3)2)3 in the gas: exchange at Ta–N(CH3)2", "what_changes": "the other molecule", "about": "These values are gathered from the members' own records, and the series may have further members that aren't given here. A pair of members is compared in the methods that have both. The methods disagree on it if two put it in opposite orders, each by more than any stated margin, and it's otherwise too close to tell if one is within that margin. Signs are counted likewise. A percentage is null where the mean size is within the margin. Agreement between methods doesn't show that they're right.", "quantities": [{"quantity": "the reaction's enthalpy at 298 K, in kJ/mol", "methods_and_checks": ["Single points in def2-TZVPD in PySCF, on ωB97X-D3(BJ) structures (or in a few cases ωB97X-V's) that the learned potential OrbMol-v2 proposed, with harmonic thermal terms. Each is one reaction of free molecules in the gas, which was listed by rule, and the pair may react faster in another way. Against measurements on small molecules, ωB97M-V missed three of our five marks. Its reaction enthalpies are off by 7 kJ/mol on average (8%) in 27 cases with no transition metal, which passed, and by 20 (24%) in 14 with one, which missed. Its 16 rates of abstraction are off threefold on average, which passed. Its 12 other rates are off twentyfold, and their changes between like cases by 106%, which missed. The worst are its only two of transition metals: Ti(NMe2)4 with NH3 is ten million times too slow, for no known reason, and Fe(CO)4 with H2, which changes spin, 20,000 times too fast. Its 20 activation energies are off by 7 kJ/mol (42%), which missed. In that order CCSD(T), which lacks that Ti case, is off by 6%, 16%, elevenfold, eightfold and 21%. Four more cases have no calculated rate. Nearly all the rates are of silanes and germanes, and none is of Mo, W, Ru, Rh or Ir, nor of an exchange between centres, a silylation, an addition to an oxo or a transfer of O."], "members": [{"member": "Ta((CH3)3CN)(N(CH3)2)3 + (CH3)2NNH2 → Ta(CH3N(CH3)NH)((CH3)3CN)(N(CH3)2)2 + HN(CH3)2", "ωB97M-V": -37.6, "PW6B95-D3(BJ)": -36.6, "PBE0-D3(BJ)": -31.6, "r²SCAN-D4": -33.1}, {"member": "Ta((CH3)3CN)(N(CH3)2)3 + (CH3)3CNH2 → Ta((CH3)3CNH)((CH3)3CN)(N(CH3)2)2 + HN(CH3)2", "ωB97M-V": -3.1, "PW6B95-D3(BJ)": -2.8, "PBE0-D3(BJ)": -1.5, "r²SCAN-D4": 0.2}, {"member": "Ta((CH3)3CN)(N(CH3)2)3 + Al(CH3)2Cl → Ta((CH3)3CN)(N(CH3)2)2Cl + Al(N(CH3)2)(CH3)2", "note": "Its own record has doubts.", "ωB97M-V": -17.5, "PW6B95-D3(BJ)": -18.5, "PBE0-D3(BJ)": -18.8, "r²SCAN-D4": -21.2}, {"member": "Ta((CH3)3CN)(N(CH3)2)3 + Al(CH3)3 → Ta((CH3)3CN)(N(CH3)2)2(CH3) + Al(N(CH3)2)(CH3)2", "note": "Its own record has doubts.", "ωB97M-V": -2.0, "PW6B95-D3(BJ)": 1.4, "PBE0-D3(BJ)": 0.5, "r²SCAN-D4": -0.8}, {"member": "Ta((CH3)3CN)(N(CH3)2)3 + AlCl3 → Ta((CH3)3CN)(N(CH3)2)2Cl + Al(N(CH3)2)Cl2", "note": "Its own record has doubts.", "ωB97M-V": -40.8, "PW6B95-D3(BJ)": -42.3, "PBE0-D3(BJ)": -43.0, "r²SCAN-D4": -43.7}, {"member": "Ta((CH3)3CN)(N(CH3)2)3 + AlH(CH3)2 → TaH((CH3)3CN)(N(CH3)2)2 + Al(N(CH3)2)(CH3)2", "note": "Its own record has doubts.", "ωB97M-V": -7.1, "PW6B95-D3(BJ)": -2.6, "PBE0-D3(BJ)": -3.6, "r²SCAN-D4": -5.3}, {"member": "Ta((CH3)3CN)(N(CH3)2)3 + AlH3 → TaH((CH3)3CN)(N(CH3)2)2 + AlH2(N(CH3)2)", "note": "Its own record has doubts.", "ωB97M-V": -9.5, "PW6B95-D3(BJ)": -6.0, "PBE0-D3(BJ)": -7.1, "r²SCAN-D4": -9.3}, {"member": "Ta((CH3)3CN)(N(CH3)2)3 + BCl3 → Ta((CH3)3CN)(N(CH3)2)2Cl + BCl2N(CH3)2", "note": "Its own record has doubts.", "ωB97M-V": -159.1, "PW6B95-D3(BJ)": -160.6, "PBE0-D3(BJ)": -160.5, "r²SCAN-D4": -159.5}, {"member": "Ta((CH3)3CN)(N(CH3)2)3 + BH3 → TaH((CH3)3CN)(N(CH3)2)2 + BH2N(CH3)2", "note": "Its own record has doubts.", "ωB97M-V": -78.9, "PW6B95-D3(BJ)": -78.5, "PBE0-D3(BJ)": -80.1, "r²SCAN-D4": -77.3}, {"member": "Ta((CH3)3CN)(N(CH3)2)3 + CH3CH(CH3)OH → Ta(CH3CH(CH3)O)((CH3)3CN)(N(CH3)2)2 + HN(CH3)2", "note": "Its own record has doubts.", "ωB97M-V": -65.5, "PW6B95-D3(BJ)": -64.4, "PBE0-D3(BJ)": -62.4, "r²SCAN-D4": -65.4}, {"member": "Ta((CH3)3CN)(N(CH3)2)3 + CH3OH → Ta((CH3)3CN)(N(CH3)2)2(CH3O) + HN(CH3)2", "note": "Its own record has doubts.", "ωB97M-V": -58.1, "PW6B95-D3(BJ)": -57.1, "PBE0-D3(BJ)": -55.5, "r²SCAN-D4": -60.1}, {"member": "Ta((CH3)3CN)(N(CH3)2)3 + H2O2 → Ta((CH3)3CN)(N(CH3)2)2(OOH) + HN(CH3)2", "note": "Its own record has doubts.", "ωB97M-V": -65.4, "PW6B95-D3(BJ)": -64.9, "PBE0-D3(BJ)": -59.4, "r²SCAN-D4": -72.2}, {"member": "Ta((CH3)3CN)(N(CH3)2)3 + HCOOH → Ta((CH3)3CN)(N(CH3)2)2(HCOO) + HN(CH3)2", "ωB97M-V": -83.8, "PW6B95-D3(BJ)": -82.5, "PBE0-D3(BJ)": -76.0, "r²SCAN-D4": -84.5}, {"member": "Ta((CH3)3CN)(N(CH3)2)3 + HCl → Ta((CH3)3CN)(N(CH3)2)2Cl + HN(CH3)2", "ωB97M-V": -91.1, "PW6B95-D3(BJ)": -93.9, "PBE0-D3(BJ)": -94.9, "r²SCAN-D4": -95.9}, {"member": "Ta((CH3)3CN)(N(CH3)2)3 + HI → Ta((CH3)3CN)(N(CH3)2)2I + HN(CH3)2", "ωB97M-V": -85.7, "PW6B95-D3(BJ)": -91.4, "PBE0-D3(BJ)": -94.0, "r²SCAN-D4": -89.5}, {"member": "Ta((CH3)3CN)(N(CH3)2)3 + N2H4 → Ta((CH3)3CN)(N(CH3)2)2(NH2NH) + HN(CH3)2", "ωB97M-V": -25.2, "PW6B95-D3(BJ)": -23.4, "PBE0-D3(BJ)": -21.9, "r²SCAN-D4": -24.1}, {"member": "Ta((CH3)3CN)(N(CH3)2)3 + Si2H6 → Ta((CH3)3CN)(N(CH3)2)2(SiH3) + SiH3N(CH3)2", "ωB97M-V": 27.4, "PW6B95-D3(BJ)": 31.9, "PBE0-D3(BJ)": 31.4, "r²SCAN-D4": 35.2}, {"member": "Ta((CH3)3CN)(N(CH3)2)3 + Si2H6 → TaH((CH3)3CN)(N(CH3)2)2 + CH3N(CH3)SiH2SiH3", "ωB97M-V": 47.8, "PW6B95-D3(BJ)": 53.7, "PBE0-D3(BJ)": 51.6, "r²SCAN-D4": 55.3}, {"member": "Ta((CH3)3CN)(N(CH3)2)3 + SiH(CH3)3 → TaH((CH3)3CN)(N(CH3)2)2 + Si(CH3)3(N(CH3)2)", "ωB97M-V": 30.9, "PW6B95-D3(BJ)": 39.8, "PBE0-D3(BJ)": 36.7, "r²SCAN-D4": 38.9}, {"member": "Ta((CH3)3CN)(N(CH3)2)3 + SiH2Cl2 → Ta((CH3)3CN)(N(CH3)2)2(SiHCl2) + HN(CH3)2", "ωB97M-V": 57.5, "PW6B95-D3(BJ)": 50.6, "PBE0-D3(BJ)": 43.9, "r²SCAN-D4": 57.0}, {"member": "Ta((CH3)3CN)(N(CH3)2)3 + SiH2Cl2 → Ta((CH3)3CN)(N(CH3)2)2Cl + SiH2ClN(CH3)2", "note": "Its own record has doubts.", "ωB97M-V": -71.4, "PW6B95-D3(BJ)": -71.5, "PBE0-D3(BJ)": -72.7, "r²SCAN-D4": -73.2}, {"member": "Ta((CH3)3CN)(N(CH3)2)3 + SiH2Cl2 → TaH((CH3)3CN)(N(CH3)2)2 + SiHCl2N(CH3)2", "ωB97M-V": 10.8, "PW6B95-D3(BJ)": 17.6, "PBE0-D3(BJ)": 14.9, "r²SCAN-D4": 17.4}, {"member": "Ta((CH3)3CN)(N(CH3)2)3 + SiH2I2 → Ta((CH3)3CN)(N(CH3)2)2I + SiH2IN(CH3)2", "note": "Its own record has doubts.", "ωB97M-V": -83.9, "PW6B95-D3(BJ)": -82.5, "PBE0-D3(BJ)": -83.3, "r²SCAN-D4": -84.0}, {"member": "Ta((CH3)3CN)(N(CH3)2)3 + SiH4 → Ta((CH3)3CN)(N(CH3)2)2(SiH3) + HN(CH3)2", "ωB97M-V": 80.6, "PW6B95-D3(BJ)": 76.6, "PBE0-D3(BJ)": 67.2, "r²SCAN-D4": 78.3}, {"member": "Ta((CH3)3CN)(N(CH3)2)3 + SiHCl3 → Ta((CH3)3CN)(N(CH3)2)2(SiCl3) + HN(CH3)2", "note": "Its own record has doubts.", "ωB97M-V": 45.8, "PW6B95-D3(BJ)": 38.1, "PBE0-D3(BJ)": 32.0, "r²SCAN-D4": 46.0}, {"member": "Ta((CH3)3CN)(N(CH3)2)3 + Zn(C2H5)2 → Ta((CH3)3CN)(N(CH3)2)2(C2H5) + Zn(N(CH3)2)(C2H5)", "ωB97M-V": 62.4, "PW6B95-D3(BJ)": 65.8, "PBE0-D3(BJ)": 62.0, "r²SCAN-D4": 61.7}], "agreement": {"margin": 4.0, "all methods": {"on_each_member's_sign": {"agree": 23, "disagree": 0, "too_close_to_tell": 3}, "on_each_pair's_order": {"agree": 303, "disagree": 3, "too_close_to_tell": 19}}, "PW6B95-D3(BJ) against ωB97M-V": {"on_each_member's_sign": {"agree": 23, "disagree": 0, "too_close_to_tell": 3}, "on_each_pair's_order": {"agree": 308, "disagree": 0, "too_close_to_tell": 17}, "mean_difference": 0.712, "mean_absolute_difference_as_percent_of_the_mean_size": 6.0, "mean_absolute_difference_in_changes_between_members_as_percent_of_their_mean_size": 6.6}, "PBE0-D3(BJ) against ωB97M-V": {"on_each_member's_sign": {"agree": 23, "disagree": 0, "too_close_to_tell": 3}, "on_each_pair's_order": {"agree": 306, "disagree": 3, "too_close_to_tell": 16}, "mean_difference": -0.138, "mean_absolute_difference_as_percent_of_the_mean_size": 8.7, "mean_absolute_difference_in_changes_between_members_as_percent_of_their_mean_size": 9.5}, "r²SCAN-D4 against ωB97M-V": {"on_each_member's_sign": {"agree": 24, "disagree": 0, "too_close_to_tell": 2}, "on_each_pair's_order": {"agree": 312, "disagree": 0, "too_close_to_tell": 13}, "mean_difference": 0.515, "mean_absolute_difference_as_percent_of_the_mean_size": 5.5, "mean_absolute_difference_in_changes_between_members_as_percent_of_their_mean_size": 6.4}}}, {"quantity": "the enthalpy of the fastest path's highest saddle over the free reactants at 298 K, in kJ/mol", "methods_and_checks": ["Single points in def2-TZVPD in PySCF, on ωB97X-D3(BJ) structures (or in a few cases ωB97X-V's) that the learned potential OrbMol-v2 proposed, with harmonic thermal terms. Each is one reaction of free molecules in the gas, which was listed by rule, and the pair may react faster in another way. Against measurements on small molecules, ωB97M-V missed three of our five marks. Its reaction enthalpies are off by 7 kJ/mol on average (8%) in 27 cases with no transition metal, which passed, and by 20 (24%) in 14 with one, which missed. Its 16 rates of abstraction are off threefold on average, which passed. Its 12 other rates are off twentyfold, and their changes between like cases by 106%, which missed. The worst are its only two of transition metals: Ti(NMe2)4 with NH3 is ten million times too slow, for no known reason, and Fe(CO)4 with H2, which changes spin, 20,000 times too fast. Its 20 activation energies are off by 7 kJ/mol (42%), which missed. In that order CCSD(T), which lacks that Ti case, is off by 6%, 16%, elevenfold, eightfold and 21%. Four more cases have no calculated rate. Nearly all the rates are of silanes and germanes, and none is of Mo, W, Ru, Rh or Ir, nor of an exchange between centres, a silylation, an addition to an oxo or a transfer of O."], "members": [{"member": "Ta((CH3)3CN)(N(CH3)2)3 + (CH3)2NNH2 → Ta(CH3N(CH3)NH)((CH3)3CN)(N(CH3)2)2 + HN(CH3)2", "ωB97M-V": 11.7, "PW6B95-D3(BJ)": 17.4, "PBE0-D3(BJ)": 11.0, "r²SCAN-D4": 5.9}, {"member": "Ta((CH3)3CN)(N(CH3)2)3 + (CH3)3CNH2 → Ta((CH3)3CNH)((CH3)3CN)(N(CH3)2)2 + HN(CH3)2", "ωB97M-V": 9.8, "PW6B95-D3(BJ)": 13.6, "PBE0-D3(BJ)": 7.3, "r²SCAN-D4": 6.7}, {"member": "Ta((CH3)3CN)(N(CH3)2)3 + Al(CH3)3 → Ta((CH3)3CN)(N(CH3)2)2(CH3) + Al(N(CH3)2)(CH3)2", "note": "Its own record has doubts.", "ωB97M-V": -31.5, "PW6B95-D3(BJ)": -38.6, "PBE0-D3(BJ)": -26.1, "r²SCAN-D4": -24.6}, {"member": "Ta((CH3)3CN)(N(CH3)2)3 + AlH3 → TaH((CH3)3CN)(N(CH3)2)2 + AlH2(N(CH3)2)", "note": "Its own record has doubts.", "ωB97M-V": -117.8, "PW6B95-D3(BJ)": -124.6, "PBE0-D3(BJ)": -122.3, "r²SCAN-D4": -120.7}, {"member": "Ta((CH3)3CN)(N(CH3)2)3 + BCl3 → Ta((CH3)3CN)(N(CH3)2)2Cl + BCl2N(CH3)2", "note": "Its own record has doubts.", "ωB97M-V": -146.6, "PW6B95-D3(BJ)": -145.8, "PBE0-D3(BJ)": -137.6, "r²SCAN-D4": -135.3}, {"member": "Ta((CH3)3CN)(N(CH3)2)3 + BH3 → TaH((CH3)3CN)(N(CH3)2)2 + BH2N(CH3)2", "note": "Its own record has doubts.", "ωB97M-V": -84.0, "PW6B95-D3(BJ)": -89.7, "PBE0-D3(BJ)": -87.6, "r²SCAN-D4": -84.4}, {"member": "Ta((CH3)3CN)(N(CH3)2)3 + CH3CH(CH3)OH → Ta(CH3CH(CH3)O)((CH3)3CN)(N(CH3)2)2 + HN(CH3)2", "note": "Its own record has doubts.", "ωB97M-V": -31.9, "PW6B95-D3(BJ)": -23.4, "PBE0-D3(BJ)": -31.9, "r²SCAN-D4": -37.6}, {"member": "Ta((CH3)3CN)(N(CH3)2)3 + CH3OH → Ta((CH3)3CN)(N(CH3)2)2(CH3O) + HN(CH3)2", "note": "Its own record has doubts.", "ωB97M-V": -25.3, "PW6B95-D3(BJ)": -19.3, "PBE0-D3(BJ)": -26.7, "r²SCAN-D4": -33.4}, {"member": "Ta((CH3)3CN)(N(CH3)2)3 + H2O2 → Ta((CH3)3CN)(N(CH3)2)2(OOH) + HN(CH3)2", "note": "Its own record has doubts.", "ωB97M-V": -38.2, "PW6B95-D3(BJ)": -29.7, "PBE0-D3(BJ)": -37.3, "r²SCAN-D4": -48.6}, {"member": "Ta((CH3)3CN)(N(CH3)2)3 + N2H4 → Ta((CH3)3CN)(N(CH3)2)2(NH2NH) + HN(CH3)2", "ωB97M-V": 3.5, "PW6B95-D3(BJ)": 6.9, "PBE0-D3(BJ)": 2.0, "r²SCAN-D4": -3.7}, {"member": "Ta((CH3)3CN)(N(CH3)2)3 + Si2H6 → Ta((CH3)3CN)(N(CH3)2)2(SiH3) + SiH3N(CH3)2", "ωB97M-V": 51.5, "PW6B95-D3(BJ)": 37.5, "PBE0-D3(BJ)": 43.5, "r²SCAN-D4": 52.8}, {"member": "Ta((CH3)3CN)(N(CH3)2)3 + Si2H6 → TaH((CH3)3CN)(N(CH3)2)2 + CH3N(CH3)SiH2SiH3", "ωB97M-V": 25.9, "PW6B95-D3(BJ)": 15.5, "PBE0-D3(BJ)": 21.3, "r²SCAN-D4": 30.5}, {"member": "Ta((CH3)3CN)(N(CH3)2)3 + SiH(CH3)3 → TaH((CH3)3CN)(N(CH3)2)2 + Si(CH3)3(N(CH3)2)", "ωB97M-V": 43.0, "PW6B95-D3(BJ)": 40.8, "PBE0-D3(BJ)": 41.4, "r²SCAN-D4": 46.3}, {"member": "Ta((CH3)3CN)(N(CH3)2)3 + SiH2Cl2 → Ta((CH3)3CN)(N(CH3)2)2(SiHCl2) + HN(CH3)2", "ωB97M-V": 88.2, "PW6B95-D3(BJ)": 80.8, "PBE0-D3(BJ)": 69.8, "r²SCAN-D4": 77.4}, {"member": "Ta((CH3)3CN)(N(CH3)2)3 + SiH2Cl2 → Ta((CH3)3CN)(N(CH3)2)2Cl + SiH2ClN(CH3)2", "note": "Its own record has doubts.", "ωB97M-V": -8.5, "PW6B95-D3(BJ)": -12.5, "PBE0-D3(BJ)": -9.4, "r²SCAN-D4": -4.5}, {"member": "Ta((CH3)3CN)(N(CH3)2)3 + SiH2Cl2 → TaH((CH3)3CN)(N(CH3)2)2 + SiHCl2N(CH3)2", "ωB97M-V": 19.7, "PW6B95-D3(BJ)": 16.2, "PBE0-D3(BJ)": 20.8, "r²SCAN-D4": 25.2}, {"member": "Ta((CH3)3CN)(N(CH3)2)3 + SiH2I2 → Ta((CH3)3CN)(N(CH3)2)2I + SiH2IN(CH3)2", "note": "Its own record has doubts.", "ωB97M-V": -20.8, "PW6B95-D3(BJ)": -31.0, "PBE0-D3(BJ)": -25.7, "r²SCAN-D4": -14.2}, {"member": "Ta((CH3)3CN)(N(CH3)2)3 + SiH4 → Ta((CH3)3CN)(N(CH3)2)2(SiH3) + HN(CH3)2", "ωB97M-V": 123.5, "PW6B95-D3(BJ)": 119.6, "PBE0-D3(BJ)": 100.1, "r²SCAN-D4": 107.4}, {"member": "Ta((CH3)3CN)(N(CH3)2)3 + SiHCl3 → Ta((CH3)3CN)(N(CH3)2)2(SiCl3) + HN(CH3)2", "note": "Its own record has doubts.", "ωB97M-V": 58.0, "PW6B95-D3(BJ)": 54.7, "PBE0-D3(BJ)": 36.1, "r²SCAN-D4": 43.1}], "agreement": {"margin": 4.0, "all methods": {"on_each_member's_sign": {"agree": 18, "disagree": 0, "too_close_to_tell": 1}, "on_each_pair's_order": {"agree": 154, "disagree": 7, "too_close_to_tell": 10}}, "PW6B95-D3(BJ) against ωB97M-V": {"on_each_member's_sign": {"agree": 18, "disagree": 0, "too_close_to_tell": 1}, "on_each_pair's_order": {"agree": 159, "disagree": 3, "too_close_to_tell": 9}, "mean_difference": -2.2, "mean_absolute_difference_as_percent_of_the_mean_size": 12.3, "mean_absolute_difference_in_changes_between_members_as_percent_of_their_mean_size": 10.3}, "PBE0-D3(BJ) against ωB97M-V": {"on_each_member's_sign": {"agree": 18, "disagree": 0, "too_close_to_tell": 1}, "on_each_pair's_order": {"agree": 162, "disagree": 2, "too_close_to_tell": 7}, "mean_difference": -4.29, "mean_absolute_difference_as_percent_of_the_mean_size": 12.2, "mean_absolute_difference_in_changes_between_members_as_percent_of_their_mean_size": 11.8}, "r²SCAN-D4 against ωB97M-V": {"on_each_member's_sign": {"agree": 18, "disagree": 0, "too_close_to_tell": 1}, "on_each_pair's_order": {"agree": 165, "disagree": 2, "too_close_to_tell": 4}, "mean_difference": -2.21, "mean_absolute_difference_as_percent_of_the_mean_size": 13.7, "mean_absolute_difference_in_changes_between_members_as_percent_of_their_mean_size": 12.3}}}]}